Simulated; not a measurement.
{"property": "nucleation of a metal on a surface: a small cluster", "metal": "Ru", "atoms": 3, "substrate": "Si(100)-(2×1), with one F on each dimer atom", "series": ["Ru clusters on Si(100)-(2×1), with one F on each dimer atom, by the number of atoms", "Clusters of 3 atoms on Si(100)-(2×1), with one F on each dimer atom, by the metal", "Clusters of 3 Ru atoms, by the substrate"], "slab": "The slab was cut from the bulk crystal, with 7 atomic layers and an H-capped back. The lowest 2 layers and their H are held. Its cell has 80 atoms.", "method": "Plane-wave PAW DFT, with a dipole correction, a 2×2 k-mesh shifted off Γ and 0.03 eV of Gaussian smearing, from which the energies are extrapolated to none. r²SCAN+rVV10 (cutoff 570 eV) chose the structures. PBEsol (510 eV) and rev-vdW-DF2 (510 eV) relaxed those again wherever they give a value, with no wider search. All are on r²SCAN+rVV10's lattice. In the DFT code each final energy had a search for lower electronic states with collinear spins, which doesn't try every magnetic order. There is no spin–orbit, zero-point or thermal term, and no vibrations were calculated. The free atom is in each method's lowest state, which needn't be the real atom's.", "search": "The learned potentials PET-MAD-S v1.6.0 and PET-OMat-S v1.0.0 (with D3) and a third one relaxed 594 random, grown and altered starts, some of them as deep as the lone adatom, and any that split or came within 4.3 Å of its periodic image was dropped. r²SCAN+rVV10 at 450 eV on a 1×1 k-mesh shifted off Γ began to relax 13 of their low structures, and went on with 5, of which 2 had the full settings. A potential also chose some of the relaxations' steps, but every structure here ends on DFT's own forces (at most 0.06 eV/Å, or 0.08 in the other relaxed methods). The lone adatom was relaxed from a structure that another search had found.", "definitions": "On the learned potentials most of this metal's clusters break bonds of this surface, so flat and heaped ones aren't compared. The energies are of the lowest structure that was met by relaxing clusters onto the surface, and include any reaction, so the binding against free atoms is only a lower bound. A positive binding is a gain.", "known_errors": "This method missed our own marks against measurements. In r²SCAN+rVV10, dimers' binding on metals had a median error of 47% (0.09 eV; always guessing the measured median gives 34%), too strong in 6 of 14, with the right sign in 10 of 11 changes over 0.1 eV. Lone atoms' binding, nearly all on metals, had a median error of 26% (0.53 eV; always guessing the measured median gives 15%), too strong in 21 of 26, with the right sign in 48 of 62 changes over 0.1 eV. Whether the flat cluster of six is the lower gave the observed wetting in 50 of 59 pairs, and wrongly said 'wets' in 9 and 'does not wet' in 0, while guessing that metals alone are wetted gets 50. No nitride, silica or passivated face was among these. A search of twice the effort from another seed, on 5 random pairs of this sort, ended over 0.1 eV lower for 3 of 10 structures and as much higher for 1 (by at most 0.6 eV, or 4% of that one's binding against free atoms).", "doubts": ["Some of these results are doubtful; see the notes after them."], "energies_eV": {"binding per atom, against lone adatoms": {"r²SCAN+rVV10": 0.83, "PBEsol": 0.75, "rev-vdW-DF2": 0.93}, "energy per atom over the bulk metal": {"r²SCAN+rVV10": 0.73, "PBEsol": 0.59, "rev-vdW-DF2": 0.81}, "binding per atom, against free atoms": {"r²SCAN+rVV10": 5.94, "PBEsol": 7.18, "rev-vdW-DF2": 6.35}}, "agreement_on_the_sign": {"binding per atom, against lone adatoms": "all 3 methods agree"}, "structures_in_r²SCAN+rVV10": {"surface_cell_ang": [[10.87, 0.0], [0.0, 10.87]], "lowest": {"shape": "planar", "distances_between_neighbours_ang": [2.86, 2.88], "each_atom's_nearest_in_the_slab_ang": ["Si 2.28, Si 2.34, Si 2.40, Si 2.45, Si 2.54, Si 2.55", "Si 2.22, Si 2.22, Si 2.28, Si 2.32", "Si 2.29, Si 2.33, Si 2.37, Si 2.38, Si 2.58, Si 2.58"], "heights_over_the_clean_slab's_highest_atom_but_H_ang": [-2.82, -3.14, -2.9], "slab_bonds_parted": {"Si–Si": 9}, "largest_move_of_a_slab_atom_but_H_ang": 2.47, "atoms'_Hirshfeld_moments_muB": [0.0, 0.0, 0.0], "moment_of_the_cell_muB": 0.0, "highest_filled_and_lowest_empty_level_on_the_mesh_from_the_vacuum_eV": [-6.3, -5.59], "binding_within_the_cluster_lifted_off_and_frozen_eV": 3.26, "binding_of_that_frozen_cluster_to_the_slab_eV": 14.56, "distance_to_its_periodic_image_ang": 8.0, "atoms_from_its_middle_ang": ["Ru -1.87 -0.83 0.13", "Ru 0.99 -1.01 -0.19", "Ru 0.88 1.84 0.05"], "nearest_slab_atoms_ang": ["Si -0.26 -2.06 1.31", "Si 2.05 0.26 1.30", "Si 2.50 -2.52 -0.96", "Si -2.30 0.06 2.18", "Si 0.05 2.49 2.09", "Si -0.44 0.41 -1.33", "Si 2.33 3.26 -1.18", "Si -3.27 -2.35 -1.19", "Si -4.40 -0.97 0.31", "Si -1.69 1.71 0.26", "Si 0.93 4.40 0.37", "Si 0.99 1.82 -2.59", "Si -1.85 -1.01 -2.57", "Si 3.60 1.78 0.24", "Si -1.81 -3.60 0.25", "F -2.85 -0.85 3.37"]}}, "lone_adatom": {"binding_against_the_free_atom_eV": {"r²SCAN+rVV10": 5.11, "PBEsol": 6.44, "rev-vdW-DF2": 5.42}, "in_r²SCAN+rVV10": {"each_atom's_nearest_in_the_slab_ang": ["Si 2.29, Si 2.29, Si 2.36, Si 2.36, Si 2.63"], "heights_over_the_clean_slab's_highest_atom_but_H_ang": [-2.89], "slab_bonds_parted": {"Si–Si": 1}, "largest_move_of_a_slab_atom_but_H_ang": 0.5, "bader_charge_e": -1.05, "atoms'_Hirshfeld_moments_muB": [0.7], "moment_of_the_cell_muB": 2.0, "highest_filled_and_lowest_empty_level_on_the_mesh_from_the_vacuum_eV": [-5.92, -5.63]}}, "free_atom's_unpaired_electrons": {"r²SCAN+rVV10": 4.0, "PBEsol": 4.0, "rev-vdW-DF2": 4.0, "HSE06+D3(BJ)": 4.0}, "bulk_metal_cohesive_energy_eV": {"r²SCAN+rVV10": 6.67, "PBEsol": 7.77, "rev-vdW-DF2": 7.16}, "clean_slab_in_r²SCAN+rVV10": {"band_edges_from_the_vacuum_on_a_2x2_mesh_through_Gamma_eV": [-6.68, -5.48]}, "other_runs": "Those of the lone adatom, the clean slab and the other references are in this pair's record of two atoms, and each smaller cluster's in its own.", "notes_on_the_results": {"doubts": ["The lone adatom lies 2.9 Å below the slab's highest atom but H, and so in the surface or a hollow of it.", "An atom of the lowest cluster of 2 lies 2.9 Å below the slab's highest atom but H, and so in the surface or a hollow of it.", "An atom of the lowest cluster lies 3.1 Å below the slab's highest atom but H, and so in the surface or a hollow of it.", "The cluster that the energies use lies wholly beneath the slab's top layer, so they say nothing of how the metal binds to this surface or wets it.", "On the learned potentials, bonds of the slab parted under 97% of the clusters of four that were let down on it. Such structures are many, so a lower one may well have been missed, for the lone adatom too."]}, "run_times": ["relaxations with a learned potential, and not DFT, 2 runs (83 atoms): 11 to 18 s each on one shared H100.", "search for a cluster's structures on the learned potential PET-MAD-S v1.6.0 (83 atoms): 1,176 s on 8 vCPUs (AMD EPYC).", "search for a cluster's structures on the learned potential PET-OMat-S v1.0.0 (83 atoms): 1,059 s on 8 vCPUs (AMD EPYC).", "r²SCAN+rVV10 points of a first look at a cluster, in the DFT code, 6 runs (83 atoms): 195 to 478 s each on 8 vCPUs (AMD EPYC 9755, Intel Xeon).", "r²SCAN+rVV10 points of a first look at a cluster (first steps chosen on PET-MAD-S v1.6.0, corrected to them), in the DFT code (83 atoms): 446 s on 8 vCPUs (AMD EPYC 9755).", "r²SCAN+rVV10 points of a first look at a cluster (first steps chosen on PET-OMat-S v1.0.0, corrected to them), in the DFT code, 2 runs (83 atoms): 226 to 366 s each on 8 vCPUs (AMD EPYC 9755, Intel Xeon).", "r²SCAN+rVV10 points that relax a cluster, in the DFT code, 2 runs (83 atoms): 47 to 70 s each on 8 vCPUs (AMD EPYC, Intel Xeon).", "r²SCAN+rVV10 points that relax a cluster (first steps chosen on PET-OMat-S v1.0.0, corrected to them), in the DFT code (83 atoms): 762 s on 8 vCPUs (AMD EPYC 9755).", "r²SCAN+rVV10 points that relax a cluster, with the search for lower states, in the DFT code (83 atoms): 649 s on 16 vCPUs (Intel Xeon).", "search for a cluster's structures at the lone adatom's depth, on the learned potential PET-MAD-S v1.6.0 (83 atoms): 69 s on 16 vCPUs (Intel Xeon).", "search for a cluster's structures at the lone adatom's depth, on the learned potential PET-OMat-S v1.0.0 (83 atoms): 77 s on 16 vCPUs (Intel Xeon).", "r²SCAN+rVV10 points of a first look at a cluster (first steps chosen on PET-MAD-S v1.6.0, corrected to them), in the DFT code, 2 runs (83 atoms): 26 to 29 s each on one H100.", "r²SCAN+rVV10 points of a first look at a cluster (first steps chosen on PET-OMat-S v1.0.0, corrected to them), in the DFT code, 2 runs (83 atoms): 21 to 23 s each on one H100.", "r²SCAN+rVV10 points that relax a cluster (first steps chosen on PET-OMat-S v1.0.0, corrected to them), in the DFT code, 2 runs (83 atoms): 25 to 26 s each on one H100.", "r²SCAN+rVV10 points that relax a cluster, with the search for lower states (first steps chosen on PET-OMat-S v1.0.0, corrected to them), in the DFT code (83 atoms): 39 s on one H100.", "PBEsol points that relax a cluster, with the search for lower states (first steps chosen on PET-OMat-S v1.0.0, corrected to them), in the DFT code (83 atoms): 28 s on one H100.", "rev-vdW-DF2 points that relax a cluster, with the search for lower states (first steps chosen on PET-OMat-S v1.0.0, corrected to them), in the DFT code (83 atoms): 27 s on one H100.", "r²SCAN+rVV10 single points of a cluster lifted off its slab, with the search for lower states, in the DFT code (3 atoms): 26 s on one H100."]}